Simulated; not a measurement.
{"series": "Local modes of H_i in zircon, ZrSiO₄, by charge", "what_changes": "the charge", "about": "These values are gathered from the members' own records, and the series may have further members that aren't given here. A pair of members is compared in the methods that have both. The methods disagree on it if two put it in opposite orders, each by more than any stated margin, and it's otherwise too close to tell if one is within that margin. Signs are counted likewise. A percentage is null where the mean size is within the margin. Agreement between methods doesn't show that they're right.", "quantities": [{"quantity": "the harmonic wavenumber of the highest local vibrational mode of the defect's light atoms and their neighbours, in cm⁻¹", "methods_and_checks": ["Plane-wave PAW DFT in VASP, by finite displacements, in cells of 64 to 224 sites. Each method relaxes the defect itself, on one fixed lattice. A mode counts as local only outside the host's phonon bands, so a defect with none may still vibrate faster than one whose mode lies in a gap between them. Another method's value is for the mode that is highest in r²SCAN, though it may not be that method's own highest. It's r²SCAN's value times their ratio, which may be from a smaller cell or fewer k-points. A small v is a vacancy. For modes of H, r²SCAN passed a check against 43 measured lines, mostly stretches, in Si, Ge, III–V and II–VI compounds and oxides. Taking the anharmonic fundamental where one is given, it was 3.3% off on average and 12% at worst, and its changes between defects in one host were 15% off, with the right sign in all 61 that were over 3%. Ten of those stretches have only a harmonic value, which was 5% too high on average. With the same anharmonic shifts, HSE06 was about 4% off (mostly too high), PBEsol 6% (mostly too low) and RPBE 3%."], "members": [{"member": "-1", "note": "In r²SCAN it lies 95% above the host's phonon bands. The light atom with the largest share is H (97%), which is nearest to Si at 1.61 Å and Si at 1.61 Å.", "r²SCAN": 2148.0, "HSE06": 2156.0, "PBEsol": 2125.0, "RPBE": 2139.0}, {"member": "+1", "note": "In r²SCAN it lies 189% above the host's phonon bands. The light atom with the largest share is H (94%), which is nearest to O at 1.00 Å and Zr at 2.56 Å.", "r²SCAN": 3194.0, "HSE06": 3284.0, "PBEsol": 2816.0, "RPBE": 3022.0}], "agreement": {"margin": 10.0, "all methods": {"on_each_member's_sign": {"agree": 2, "disagree": 0}, "on_each_pair's_order": {"agree": 1, "disagree": 0}}, "HSE06 against r²SCAN": {"on_each_member's_sign": {"agree": 2, "disagree": 0}, "on_each_pair's_order": {"agree": 1, "disagree": 0}, "mean_difference": 49.0, "mean_absolute_difference_as_percent_of_the_mean_size": 1.8, "mean_absolute_difference_in_changes_between_members_as_percent_of_their_mean_size": 7.8}, "PBEsol against r²SCAN": {"on_each_member's_sign": {"agree": 2, "disagree": 0}, "on_each_pair's_order": {"agree": 1, "disagree": 0}, "mean_difference": -200.0, "mean_absolute_difference_as_percent_of_the_mean_size": 7.5, "mean_absolute_difference_in_changes_between_members_as_percent_of_their_mean_size": 33.9}, "RPBE against r²SCAN": {"on_each_member's_sign": {"agree": 2, "disagree": 0}, "on_each_pair's_order": {"agree": 1, "disagree": 0}, "mean_difference": -90.5, "mean_absolute_difference_as_percent_of_the_mean_size": 3.4, "mean_absolute_difference_in_changes_between_members_as_percent_of_their_mean_size": 15.6}}}]}